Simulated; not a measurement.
{"formula": "YV6Ge6", "space_group": "P6/mmm", "property": "plasma frequency and Fermi velocity", "method": {"name": "r²SCAN", "program": "The DFT code and BoltzTraP2 26.3.1", "known_error": "In our tests on 28 metals, its plasma frequencies missed the measured ones by 13% in the median and were mostly too high, most of all in the magnets Fe and FeSn, at 1.7 and 2.6 times the measured."}, "notes": ["BoltzTraP2 interpolated the bands from 585 irreducible k-points. The sums over the Fermi surface are at 300 K, without spin–orbit coupling. The plasma frequency is Drude's, unscreened. All electrons are taken to have one mean free path λ, which isn't calculated. Correlations that make electrons heavier are left out."], "values": {"plasma_frequency_eV": 2.36, "rms_fermi_velocity_1e5_m_per_s": 3.45, "resistivity_times_mean_free_path_1e-16_ohm_m2": 31.6, "lowest_plasma_frequency_eV": 1.34, "highest_plasma_frequency_eV": 2.73, "resistivity_times_mean_free_path_along_best_axis_1e-16_ohm_m2": 24.2, "resistivity_times_mean_free_path_along_worst_axis_1e-16_ohm_m2": 80.3}, "structure": {"cell": {"a": 5.225, "c": 8.429}, "sites": [["Y", "1a", 0, 0, 0], ["V", "6i", 0.5, 0, 0.2516], ["Ge", "2c", "1/3", "2/3", 0], ["Ge", "2d", "1/3", "2/3", 0.5], ["Ge", "2e", 0, 0, 0.3406]], "relaxed_in": "r²SCAN", "starting_structure": "a guess, made by putting other elements into another crystal's structure, and relaxing or resizing it with learned potentials"}, "ground_state": {"method": "r²SCAN", "program": "dft", "energy_above_hull_meV_per_atom": 0, "magnetic_order": "none"}, "notes_on_the_results": {"notes": ["The plasma frequency is 2.73 eV in the ab plane and 1.34 along c, with a root mean square of 2.36. On their own k-mesh, these sums have 0.27 states per eV and atom at the Fermi level.", "The resistivity times λ is 24.2 × 10⁻¹⁶ Ω m² in the ab plane and 80.3 along c, with a harmonic mean of 31.6."]}, "run_times": {"this_property": ["r²SCAN single point with band energies (13 atoms, 320 k-points, bands at 48 k-points): 21 s on 4 vCPUs (AMD EPYC).", "r²SCAN single point with band energies, 6 runs (13 atoms, 320 k-points): from 10 s (bands at 105 k-points) to 25 s (bands at 585 k-points) on 16 vCPUs (AMD EPYC), summing to 2.0 min.", "BoltzTraP2, band interpolation and Boltzmann transport, 4 runs (13 atoms, 7 bands): from 2 s (48 irreducible k-points) to 5 s (585 irreducible k-points) on 4 vCPUs (AMD EPYC), summing to 12 s.", "Together these used 34 vCPU-minutes."]}}